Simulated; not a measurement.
{"series": "The size of W on a site of Si in crystals with a gap, at the charge +1", "what_changes": "the host", "about": "These values are gathered from the members' own records, and the series may have further members that aren't given here. A pair of members is compared in the methods that have both. The methods disagree on it if two put it in opposite orders, each by more than any stated margin, and it's otherwise too close to tell if one is within that margin. Signs are counted likewise. A percentage is null where the mean size is within the margin. Agreement between methods doesn't show that they're right.", "quantities": [{"quantity": "the relaxation volume with the Fermi level tied to the conduction band's edge, in Å³", "methods_and_checks": ["Plane-wave PAW DFT, from supercells' stresses, with each method on its own lattice. Against measurements, and as a share of their mean size, HSE06 missed the volumes of 12 dopants in Si, Ge, GaAs and diamond by 20% on average, the pressure shifts of 16 levels in Si, Ge, GaAs and InP by 19%, and the traceless dipoles of 6 defects in Si and diamond by 26%, with every clear sign right. Most of those levels' shifts are largely the band's own. No other host was checked, and so no oxide or nitride."], "members": [{"member": "3C-SiC", "HSE06": 6.1, "DD-r²SCAN": 6.3, "r²SCAN": 6.2}, {"member": "4H-SiC", "HSE06": 6.7, "DD-r²SCAN": 6.9, "r²SCAN": 6.9}], "agreement": {"margin": 0.7, "all methods": {"on_each_member's_sign": {"agree": 2, "disagree": 0}, "on_each_pair's_order": {"agree": 0, "disagree": 0, "too_close_to_tell": 1}}, "DD-r²SCAN against HSE06": {"on_each_member's_sign": {"agree": 2, "disagree": 0}, "on_each_pair's_order": {"agree": 0, "disagree": 0, "too_close_to_tell": 1}, "mean_difference": 0.2, "mean_absolute_difference_as_percent_of_the_mean_size": 3.1, "mean_absolute_difference_in_changes_between_members_as_percent_of_their_mean_size": null}, "r²SCAN against HSE06": {"on_each_member's_sign": {"agree": 2, "disagree": 0}, "on_each_pair's_order": {"agree": 0, "disagree": 0, "too_close_to_tell": 1}, "mean_difference": 0.15, "mean_absolute_difference_as_percent_of_the_mean_size": 2.3, "mean_absolute_difference_in_changes_between_members_as_percent_of_their_mean_size": null}}}]}